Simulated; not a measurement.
{"series": "Reactions of Pt(CH3)2(cod) in the gas: abstraction at C–H", "what_changes": "the other molecule", "about": "These values are gathered from the members' own records, and the series may have further members that aren't given here. A pair of members is compared in the methods that have both. The methods disagree on it if two put it in opposite orders, each by more than any stated margin, and it's otherwise too close to tell if one is within that margin. Signs are counted likewise. A percentage is null where the mean size is within the margin. Agreement between methods doesn't show that they're right.", "quantities": [{"quantity": "the reaction's enthalpy at 298 K, in kJ/mol", "methods_and_checks": ["Single points in def2-TZVPD in PySCF, on ωB97X-D3(BJ) structures (or in a few cases ωB97X-V's) that the learned potential OrbMol-v2 proposed, with harmonic thermal terms. Each is one reaction of free molecules in the gas, which was listed by rule, and the pair may react faster in another way. Against measurements on small molecules, ωB97M-V missed three of our five marks. Its reaction enthalpies are off by 7 kJ/mol on average (8%) in 27 cases with no transition metal, which passed, and by 20 (24%) in 14 with one, which missed. Its 16 rates of abstraction are off threefold on average, which passed. Its 12 other rates are off twentyfold, and their changes between like cases by 106%, which missed. The worst are its only two of transition metals: Ti(NMe2)4 with NH3 is ten million times too slow, for no known reason, and Fe(CO)4 with H2, which changes spin, 20,000 times too fast. Its 20 activation energies are off by 7 kJ/mol (42%), which missed. In that order CCSD(T), which lacks that Ti case, is off by 6%, 16%, elevenfold, eightfold and 21%. Four more cases have no calculated rate. Nearly all the rates are of silanes and germanes, and none is of Mo, W, Ru, Rh or Ir, nor of an exchange between centres, a silylation, an addition to an oxo or a transfer of O."], "members": [{"member": "Pt(CH3)2(cod) + Br → Pt(CH2)(CH3)(cod) + HBr (cod is 1,5-cyclooctadiene, C8H12)", "ωB97M-V": 46.7, "PW6B95-D3(BJ)": 39.1, "PBE0-D3(BJ)": 32.8, "r²SCAN-D4": 18.7}, {"member": "Pt(CH3)2(cod) + Br → Pt(cyclo[CH2CH2CHCHCH2CHCHCH])(CH3)2 + HBr (cod is 1,5-cyclooctadiene, C8H12)", "ωB97M-V": 15.6, "PW6B95-D3(BJ)": 1.7, "PBE0-D3(BJ)": 0.8, "r²SCAN-D4": -14.4}, {"member": "Pt(CH3)2(cod) + CH3 → Pt(CH2)(CH3)(cod) + CH4 (cod is 1,5-cyclooctadiene, C8H12)", "ωB97M-V": -33.8, "PW6B95-D3(BJ)": -38.5, "PBE0-D3(BJ)": -35.9, "r²SCAN-D4": -36.2}, {"member": "Pt(CH3)2(cod) + CH3 → Pt(cyclo[CH2CH2CHCHCH2CHCHCH])(CH3)2 + CH4 (cod is 1,5-cyclooctadiene, C8H12)", "ωB97M-V": -65.0, "PW6B95-D3(BJ)": -76.0, "PBE0-D3(BJ)": -68.0, "r²SCAN-D4": -69.3}, {"member": "Pt(CH3)2(cod) + Cl → Pt(CH2)(CH3)(cod) + HCl (cod is 1,5-cyclooctadiene, C8H12)", "ωB97M-V": -26.3, "PW6B95-D3(BJ)": -28.0, "PBE0-D3(BJ)": -32.5, "r²SCAN-D4": -44.3}, {"member": "Pt(CH3)2(cod) + Cl → Pt(cyclo[CH2CH2CHCHCH2CHCHCH])(CH3)2 + HCl (cod is 1,5-cyclooctadiene, C8H12)", "ωB97M-V": -57.4, "PW6B95-D3(BJ)": -65.5, "PBE0-D3(BJ)": -64.5, "r²SCAN-D4": -77.4}, {"member": "Pt(CH3)2(cod) + F → Pt(CH2)(CH3)(cod) + HF (cod is 1,5-cyclooctadiene, C8H12)", "ωB97M-V": -155.7, "PW6B95-D3(BJ)": -157.7, "PBE0-D3(BJ)": -158.5, "r²SCAN-D4": -171.5}, {"member": "Pt(CH3)2(cod) + F → Pt(cyclo[CH2CH2CHCHCH2CHCHCH])(CH3)2 + HF (cod is 1,5-cyclooctadiene, C8H12)", "note": "Its own record has doubts.", "ωB97M-V": -186.8, "PW6B95-D3(BJ)": -195.2, "PBE0-D3(BJ)": -190.5, "r²SCAN-D4": -204.6}, {"member": "Pt(CH3)2(cod) + H → Pt(CH2)(CH3)(cod) + H2 (cod is 1,5-cyclooctadiene, C8H12)", "ωB97M-V": -26.2, "PW6B95-D3(BJ)": -30.3, "PBE0-D3(BJ)": -24.8, "r²SCAN-D4": -45.0}, {"member": "Pt(CH3)2(cod) + H → Pt(cyclo[CH2CH2CHCHCH2CHCHCH])(CH3)2 + H2 (cod is 1,5-cyclooctadiene, C8H12)", "ωB97M-V": -57.4, "PW6B95-D3(BJ)": -67.7, "PBE0-D3(BJ)": -56.9, "r²SCAN-D4": -78.1}, {"member": "Pt(CH3)2(cod) + NH2 → Pt(CH2)(CH3)(cod) + NH3 (cod is 1,5-cyclooctadiene, C8H12)", "ωB97M-V": -42.2, "PW6B95-D3(BJ)": -43.5, "PBE0-D3(BJ)": -44.4, "r²SCAN-D4": -46.4}, {"member": "Pt(CH3)2(cod) + NH2 → Pt(cyclo[CH2CH2CHCHCH2CHCHCH])(CH3)2 + NH3 (cod is 1,5-cyclooctadiene, C8H12)", "ωB97M-V": -73.3, "PW6B95-D3(BJ)": -81.0, "PBE0-D3(BJ)": -76.5, "r²SCAN-D4": -79.5}, {"member": "Pt(CH3)2(cod) + O → Pt(CH2)(CH3)(cod) + OH (cod is 1,5-cyclooctadiene, C8H12) (O as a triplet)", "ωB97M-V": -24.8, "PW6B95-D3(BJ)": -25.3, "PBE0-D3(BJ)": -32.4, "r²SCAN-D4": -51.1}, {"member": "Pt(CH3)2(cod) + O → Pt(cyclo[CH2CH2CHCHCH2CHCHCH])(CH3)2 + OH (cod is 1,5-cyclooctadiene, C8H12) (O as a triplet)", "note": "Its own record has doubts.", "ωB97M-V": -56.0, "PW6B95-D3(BJ)": -62.7, "PBE0-D3(BJ)": -64.4, "r²SCAN-D4": -84.2}, {"member": "Pt(CH3)2(cod) + OH → Pt(CH2)(CH3)(cod) + H2O (cod is 1,5-cyclooctadiene, C8H12)", "ωB97M-V": -84.7, "PW6B95-D3(BJ)": -85.7, "PBE0-D3(BJ)": -87.7, "r²SCAN-D4": -94.6}, {"member": "Pt(CH3)2(cod) + OH → Pt(cyclo[CH2CH2CHCHCH2CHCHCH])(CH3)2 + H2O (cod is 1,5-cyclooctadiene, C8H12)", "note": "Its own record has doubts.", "ωB97M-V": -115.9, "PW6B95-D3(BJ)": -123.1, "PBE0-D3(BJ)": -119.7, "r²SCAN-D4": -127.7}], "agreement": {"margin": 4.0, "all methods": {"on_each_member's_sign": {"agree": 15, "disagree": 1}, "on_each_pair's_order": {"agree": 102, "disagree": 10, "too_close_to_tell": 8}}, "PW6B95-D3(BJ) against ωB97M-V": {"on_each_member's_sign": {"agree": 15, "disagree": 0, "too_close_to_tell": 1}, "on_each_pair's_order": {"agree": 114, "disagree": 0, "too_close_to_tell": 6}, "mean_difference": -6.01, "mean_absolute_difference_as_percent_of_the_mean_size": 9.0, "mean_absolute_difference_in_changes_between_members_as_percent_of_their_mean_size": 7.2}, "PBE0-D3(BJ) against ωB97M-V": {"on_each_member's_sign": {"agree": 15, "disagree": 0, "too_close_to_tell": 1}, "on_each_pair's_order": {"agree": 110, "disagree": 0, "too_close_to_tell": 10}, "mean_difference": -4.99, "mean_absolute_difference_as_percent_of_the_mean_size": 7.8, "mean_absolute_difference_in_changes_between_members_as_percent_of_their_mean_size": 7.7}, "r²SCAN-D4 against ωB97M-V": {"on_each_member's_sign": {"agree": 15, "disagree": 1}, "on_each_pair's_order": {"agree": 102, "disagree": 8, "too_close_to_tell": 10}, "mean_difference": -16.4, "mean_absolute_difference_as_percent_of_the_mean_size": 24.6, "mean_absolute_difference_in_changes_between_members_as_percent_of_their_mean_size": 16.6}}}, {"quantity": "the enthalpy of the fastest path's highest saddle over the free reactants at 298 K, in kJ/mol", "methods_and_checks": ["Single points in def2-TZVPD in PySCF, on ωB97X-D3(BJ) structures (or in a few cases ωB97X-V's) that the learned potential OrbMol-v2 proposed, with harmonic thermal terms. Each is one reaction of free molecules in the gas, which was listed by rule, and the pair may react faster in another way. Against measurements on small molecules, ωB97M-V missed three of our five marks. Its reaction enthalpies are off by 7 kJ/mol on average (8%) in 27 cases with no transition metal, which passed, and by 20 (24%) in 14 with one, which missed. Its 16 rates of abstraction are off threefold on average, which passed. Its 12 other rates are off twentyfold, and their changes between like cases by 106%, which missed. The worst are its only two of transition metals: Ti(NMe2)4 with NH3 is ten million times too slow, for no known reason, and Fe(CO)4 with H2, which changes spin, 20,000 times too fast. Its 20 activation energies are off by 7 kJ/mol (42%), which missed. In that order CCSD(T), which lacks that Ti case, is off by 6%, 16%, elevenfold, eightfold and 21%. Four more cases have no calculated rate. Nearly all the rates are of silanes and germanes, and none is of Mo, W, Ru, Rh or Ir, nor of an exchange between centres, a silylation, an addition to an oxo or a transfer of O."], "members": [{"member": "Pt(CH3)2(cod) + Br → Pt(CH2)(CH3)(cod) + HBr (cod is 1,5-cyclooctadiene, C8H12)", "ωB97M-V": 15.1, "PW6B95-D3(BJ)": 7.6, "PBE0-D3(BJ)": -4.1, "r²SCAN-D4": -17.2}, {"member": "Pt(CH3)2(cod) + Br → Pt(cyclo[CH2CH2CHCHCH2CHCHCH])(CH3)2 + HBr (cod is 1,5-cyclooctadiene, C8H12)", "ωB97M-V": 7.4, "PW6B95-D3(BJ)": -14.1, "PBE0-D3(BJ)": -25.1, "r²SCAN-D4": -42.8}, {"member": "Pt(CH3)2(cod) + CH3 → Pt(CH2)(CH3)(cod) + CH4 (cod is 1,5-cyclooctadiene, C8H12)", "ωB97M-V": 43.2, "PW6B95-D3(BJ)": 32.7, "PBE0-D3(BJ)": 27.0, "r²SCAN-D4": 26.7}, {"member": "Pt(CH3)2(cod) + CH3 → Pt(cyclo[CH2CH2CHCHCH2CHCHCH])(CH3)2 + CH4 (cod is 1,5-cyclooctadiene, C8H12)", "ωB97M-V": 34.2, "PW6B95-D3(BJ)": 22.2, "PBE0-D3(BJ)": 17.5, "r²SCAN-D4": 15.1}, {"member": "Pt(CH3)2(cod) + H → Pt(CH2)(CH3)(cod) + H2 (cod is 1,5-cyclooctadiene, C8H12)", "ωB97M-V": 22.3, "PW6B95-D3(BJ)": 13.6, "PBE0-D3(BJ)": 9.0, "r²SCAN-D4": -7.2}, {"member": "Pt(CH3)2(cod) + H → Pt(cyclo[CH2CH2CHCHCH2CHCHCH])(CH3)2 + H2 (cod is 1,5-cyclooctadiene, C8H12)", "ωB97M-V": 18.2, "PW6B95-D3(BJ)": 7.3, "PBE0-D3(BJ)": 3.2, "r²SCAN-D4": -14.7}, {"member": "Pt(CH3)2(cod) + NH2 → Pt(CH2)(CH3)(cod) + NH3 (cod is 1,5-cyclooctadiene, C8H12)", "ωB97M-V": 18.6, "PW6B95-D3(BJ)": 9.8, "PBE0-D3(BJ)": 2.8, "r²SCAN-D4": -3.0}, {"member": "Pt(CH3)2(cod) + NH2 → Pt(cyclo[CH2CH2CHCHCH2CHCHCH])(CH3)2 + NH3 (cod is 1,5-cyclooctadiene, C8H12)", "ωB97M-V": 17.5, "PW6B95-D3(BJ)": 6.2, "PBE0-D3(BJ)": -0.2, "r²SCAN-D4": -9.0}, {"member": "Pt(CH3)2(cod) + O → Pt(CH2)(CH3)(cod) + OH (cod is 1,5-cyclooctadiene, C8H12) (O as a triplet)", "ωB97M-V": -5.2, "PW6B95-D3(BJ)": -16.8, "PBE0-D3(BJ)": -19.2, "r²SCAN-D4": -57.9}, {"member": "Pt(CH3)2(cod) + O → Pt(cyclo[CH2CH2CHCHCH2CHCHCH])(CH3)2 + OH (cod is 1,5-cyclooctadiene, C8H12) (O as a triplet)", "note": "Its own record has doubts.", "ωB97M-V": -29.5, "PW6B95-D3(BJ)": -40.5, "PBE0-D3(BJ)": -41.9, "r²SCAN-D4": -84.2}, {"member": "Pt(CH3)2(cod) + OH → Pt(cyclo[CH2CH2CHCHCH2CHCHCH])(CH3)2 + H2O (cod is 1,5-cyclooctadiene, C8H12)", "note": "Its own record has doubts.", "ωB97M-V": -16.0, "PW6B95-D3(BJ)": -25.9, "PBE0-D3(BJ)": -30.4, "r²SCAN-D4": -44.7}], "agreement": {"margin": 4.0, "all methods": {"on_each_member's_sign": {"agree": 5, "disagree": 5, "too_close_to_tell": 1}, "on_each_pair's_order": {"agree": 44, "disagree": 3, "too_close_to_tell": 8}}, "PW6B95-D3(BJ) against ωB97M-V": {"on_each_member's_sign": {"agree": 10, "disagree": 1}, "on_each_pair's_order": {"agree": 47, "disagree": 0, "too_close_to_tell": 8}, "mean_difference": -11.2, "mean_absolute_difference_as_percent_of_the_mean_size": 54.4, "mean_absolute_difference_in_changes_between_members_as_percent_of_their_mean_size": 14.1}, "PBE0-D3(BJ) against ωB97M-V": {"on_each_member's_sign": {"agree": 6, "disagree": 2, "too_close_to_tell": 3}, "on_each_pair's_order": {"agree": 47, "disagree": 1, "too_close_to_tell": 7}, "mean_difference": -17.0, "mean_absolute_difference_as_percent_of_the_mean_size": 82.4, "mean_absolute_difference_in_changes_between_members_as_percent_of_their_mean_size": 21.0}, "r²SCAN-D4 against ωB97M-V": {"on_each_member's_sign": {"agree": 5, "disagree": 5, "too_close_to_tell": 1}, "on_each_pair's_order": {"agree": 45, "disagree": 1, "too_close_to_tell": 9}, "mean_difference": -33.2, "mean_absolute_difference_as_percent_of_the_mean_size": 160.5, "mean_absolute_difference_in_changes_between_members_as_percent_of_their_mean_size": 63.6}}}]}